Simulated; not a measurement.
{"series": "Wet etching by H₃O⁺ (hydrolysis), with 1 further water molecule: Si(OH)₃ bound to another Si through O", "what_changes": "the group that leaves", "about": "These values are gathered from the members' own records, and the series may have further members that aren't given here. A pair of members is compared in the methods that have both. The methods disagree on it if two put it in opposite orders, each by more than any stated margin, and it's otherwise too close to tell if one is within that margin. Signs are counted likewise. A percentage is null where the mean size is within the margin. Agreement between methods doesn't show that they're right.", "quantities": [{"quantity": "the free-energy barrier at 25 °C, in kJ/mol, as the largest rise from the separate reactants, their complex or an intermediate", "methods_and_checks": ["Each cluster is a free molecule, whose name gives the bond that breaks after a dash, or as atoms 1 and 2 of its SMILES, and one step's rate isn't a film's etch rate. The functionals' values are def2-TZVPD single points by PySCF 2.15.1, in SMD water unless another continuum is named, on B3LYP-D4's structures, which a learned potential proposed, and with B3LYP-D4's vibrations. Any CCSD(T) is Psi4 1.11's DLPNO, with MP2's correction to the basis limit and ωB97M-V's solvation. The separate reactants are the cluster alone, and the etchant with its waters, each at 1 mol/L but for water, which is pure. Every method's barrier is along the path whose top is the lowest found by ωB97M-V, though it may start from a minimum beside that path, and every method's highest free energy is on that same path, which needn't be the lowest by the other methods. These calculations missed their check against measurements. ωB97M-V's barriers are 13 kJ/mol (17%) off on average for molecules in water, and order 49 of 53 clearly different pairs rightly, but its differences are about as far off as the measured ones are large. Against films' etch rates it's 27 kJ/mol (30%) off for Si, Ge and their compounds, and 44 (54%) too low for metals' oxides. It orders only 24 of 35 clear pairs of films rightly, and wrongly makes nitride faster than silica in dilute HF, and Ge slower than Si in H₂O₂.", "The continuum alone hydrates a small ion too weakly, so with few waters the separate reactants lie too high, by tens of kJ/mol where there are none, and the levels above them are too low. The barrier can still be much higher, with so little water to carry a proton or hydrate the group that leaves.", "Water's own path also runs in such a bath, so a barrier above water's doesn't mean that this etchant slows the step."], "members": [{"member": "Si(OH)₃–OSiH₃", "note": "Associative.", "ωB97M-V": 75.3, "PBE0-D3(BJ)": 80.1, "r²SCAN-D4": 80.0, "LC-ωPBE-D3(BJ)": 78.2, "CCSD(T)": 79.4, "ωB97M-V in C-PCM": 66.6}, {"member": "Si(OH)₃–OSi(OH)₃", "note": "Associative.", "ωB97M-V": 83.0, "PBE0-D3(BJ)": 84.9, "r²SCAN-D4": 84.3, "LC-ωPBE-D3(BJ)": 85.9, "CCSD(T)": 87.4, "ωB97M-V in C-PCM": 73.3}], "agreement": {"margin": 4.0, "all methods": {"on_each_member's_sign": {"agree": 2, "disagree": 0}, "on_each_pair's_order": {"agree": 1, "disagree": 0}}, "PBE0-D3(BJ) against ωB97M-V": {"on_each_member's_sign": {"agree": 2, "disagree": 0}, "on_each_pair's_order": {"agree": 1, "disagree": 0}, "mean_difference": 3.35, "mean_absolute_difference_as_percent_of_the_mean_size": 4.2, "mean_absolute_difference_in_changes_between_members_as_percent_of_their_mean_size": 37.7}, "r²SCAN-D4 against ωB97M-V": {"on_each_member's_sign": {"agree": 2, "disagree": 0}, "on_each_pair's_order": {"agree": 1, "disagree": 0}, "mean_difference": 3.0, "mean_absolute_difference_as_percent_of_the_mean_size": 3.8, "mean_absolute_difference_in_changes_between_members_as_percent_of_their_mean_size": 44.2}, "LC-ωPBE-D3(BJ) against ωB97M-V": {"on_each_member's_sign": {"agree": 2, "disagree": 0}, "on_each_pair's_order": {"agree": 1, "disagree": 0}, "mean_difference": 2.9, "mean_absolute_difference_as_percent_of_the_mean_size": 3.7, "mean_absolute_difference_in_changes_between_members_as_percent_of_their_mean_size": 0.0}, "CCSD(T) against ωB97M-V": {"on_each_member's_sign": {"agree": 2, "disagree": 0}, "on_each_pair's_order": {"agree": 1, "disagree": 0}, "mean_difference": 4.25, "mean_absolute_difference_as_percent_of_the_mean_size": 5.4, "mean_absolute_difference_in_changes_between_members_as_percent_of_their_mean_size": 3.9}, "ωB97M-V in C-PCM against ωB97M-V": {"on_each_member's_sign": {"agree": 2, "disagree": 0}, "on_each_pair's_order": {"agree": 1, "disagree": 0}, "mean_difference": -9.2, "mean_absolute_difference_as_percent_of_the_mean_size": 11.6, "mean_absolute_difference_in_changes_between_members_as_percent_of_their_mean_size": 13.0}}}, {"quantity": "the path's highest free energy above the separate reactants at 25 °C, in kJ/mol", "methods_and_checks": ["Each cluster is a free molecule, whose name gives the bond that breaks after a dash, or as atoms 1 and 2 of its SMILES, and one step's rate isn't a film's etch rate. The functionals' values are def2-TZVPD single points by PySCF 2.15.1, in SMD water unless another continuum is named, on B3LYP-D4's structures, which a learned potential proposed, and with B3LYP-D4's vibrations. Any CCSD(T) is Psi4 1.11's DLPNO, with MP2's correction to the basis limit and ωB97M-V's solvation. The separate reactants are the cluster alone, and the etchant with its waters, each at 1 mol/L but for water, which is pure. Every method's barrier is along the path whose top is the lowest found by ωB97M-V, though it may start from a minimum beside that path, and every method's highest free energy is on that same path, which needn't be the lowest by the other methods. These calculations missed their check against measurements. ωB97M-V's barriers are 13 kJ/mol (17%) off on average for molecules in water, and order 49 of 53 clearly different pairs rightly, but its differences are about as far off as the measured ones are large. Against films' etch rates it's 27 kJ/mol (30%) off for Si, Ge and their compounds, and 44 (54%) too low for metals' oxides. It orders only 24 of 35 clear pairs of films rightly, and wrongly makes nitride faster than silica in dilute HF, and Ge slower than Si in H₂O₂.", "The continuum alone hydrates a small ion too weakly, so with few waters the separate reactants lie too high, by tens of kJ/mol where there are none, and the levels above them are too low. The barrier can still be much higher, with so little water to carry a proton or hydrate the group that leaves.", "Water's own path also runs in such a bath, so a barrier above water's doesn't mean that this etchant slows the step."], "members": [{"member": "Si(OH)₃–OSiH₃", "ωB97M-V": 75.3, "PBE0-D3(BJ)": 80.1, "r²SCAN-D4": 80.0, "LC-ωPBE-D3(BJ)": 78.2, "CCSD(T)": 79.4, "ωB97M-V in C-PCM": 66.6}, {"member": "Si(OH)₃–OSi(OH)₃", "ωB97M-V": 83.0, "PBE0-D3(BJ)": 84.9, "r²SCAN-D4": 84.3, "LC-ωPBE-D3(BJ)": 85.9, "CCSD(T)": 87.4, "ωB97M-V in C-PCM": 73.3}], "agreement": {"margin": 4.0, "all methods": {"on_each_member's_sign": {"agree": 2, "disagree": 0}, "on_each_pair's_order": {"agree": 1, "disagree": 0}}, "PBE0-D3(BJ) against ωB97M-V": {"on_each_member's_sign": {"agree": 2, "disagree": 0}, "on_each_pair's_order": {"agree": 1, "disagree": 0}, "mean_difference": 3.35, "mean_absolute_difference_as_percent_of_the_mean_size": 4.2, "mean_absolute_difference_in_changes_between_members_as_percent_of_their_mean_size": 37.7}, "r²SCAN-D4 against ωB97M-V": {"on_each_member's_sign": {"agree": 2, "disagree": 0}, "on_each_pair's_order": {"agree": 1, "disagree": 0}, "mean_difference": 3.0, "mean_absolute_difference_as_percent_of_the_mean_size": 3.8, "mean_absolute_difference_in_changes_between_members_as_percent_of_their_mean_size": 44.2}, "LC-ωPBE-D3(BJ) against ωB97M-V": {"on_each_member's_sign": {"agree": 2, "disagree": 0}, "on_each_pair's_order": {"agree": 1, "disagree": 0}, "mean_difference": 2.9, "mean_absolute_difference_as_percent_of_the_mean_size": 3.7, "mean_absolute_difference_in_changes_between_members_as_percent_of_their_mean_size": 0.0}, "CCSD(T) against ωB97M-V": {"on_each_member's_sign": {"agree": 2, "disagree": 0}, "on_each_pair's_order": {"agree": 1, "disagree": 0}, "mean_difference": 4.25, "mean_absolute_difference_as_percent_of_the_mean_size": 5.4, "mean_absolute_difference_in_changes_between_members_as_percent_of_their_mean_size": 3.9}, "ωB97M-V in C-PCM against ωB97M-V": {"on_each_member's_sign": {"agree": 2, "disagree": 0}, "on_each_pair's_order": {"agree": 1, "disagree": 0}, "mean_difference": -9.2, "mean_absolute_difference_as_percent_of_the_mean_size": 11.6, "mean_absolute_difference_in_changes_between_members_as_percent_of_their_mean_size": 13.0}}}]}